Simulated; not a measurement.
{"property": "migration barrier, by several methods", "host": "SrO", "host_structure": "rock-salt", "defect": "vacancy of Sr", "charge": -2, "unpaired_electrons": 0, "definition": "One hop of an atom of Sr into the fully charged vacancy, over the shortest distance between two sites of that element (in r²SCAN's perfect crystal, 3.65 Å), counted from the lower of its two ends. It had one elastic band, and no other path or form was sought, so it needn't be the barrier to long-range diffusion. That charge needn't be the stable one.", "in_every_method": "The structures are r²SCAN's, in fixed supercells on the host's r²SCAN lattice, and the other methods' values are at those. A method shares the doubts of those that it builds on. There is no zero-point, thermal or spin–orbit term, and the two functionals have no added dispersion term. The supercells have no spin polarisation. A charged cell has a uniform background, and no correction, which would nearly cancel in a barrier.", "check_against_measurements": "The measured barriers were in cubic halides, LiH, MgO and SrTiO₃, and all but one were under 1 eV, so they say little of other oxides, nitrides or higher charges, whose errors may be several times as large.", "methods": [{"method": "r²SCAN", "program": "dft", "how": "Plane-wave PAW DFT at 520 eV, in 216 sites. The structures were relaxed with Γ alone, and the value is from single points with one mean-value k-point.", "known_error": "It missed 18 measured barriers of vacancies in simple salts and oxides by 0.10 eV on average (at worst 0.34 too low).", "barrier_eV": 1.8, "energies_of_the_band's_images_as_relaxed_eV": [0.0, 0.38, 1.37, 1.79, 1.37, 0.39, 0.0]}, {"method": "HSE06", "program": "dft", "how": "r²SCAN's value, plus the change from r²SCAN to HSE06 in self-consistent single points, in 64 sites at 520 eV with one mean-value k-point.", "known_error": "It missed 18 measured barriers of vacancies in simple salts and oxides by 0.12 eV on average (at worst 0.38 too low).", "barrier_eV": 1.74}, {"method": "RPA+ on r²SCAN's orbitals", "program": "dft", "how": "r²SCAN's value, plus the change from r²SCAN to exact exchange with random-phase correlation and a local short-range correction, evaluated once on r²SCAN's orbitals. That is for the whole cell of 64 sites at 500 eV, without the cores' correlation, at the one k-point (½, ½, 0).", "known_error": "It missed 18 measured barriers of vacancies in simple salts and oxides by 0.09 eV on average (at worst 0.33 too low). Another k-point moved its change by up to 0.24 eV in a test with a small gap, and by 0.03 or less in four others.", "barrier_eV": 1.94, "each_run_with_its_scf": ["10.5 minutes on 32 vCPUs, with 14 GiB", "10.7 minutes on 32 vCPUs, with 14 GiB"]}, {"method": "RPA+ on HSE06's orbitals", "program": "dft", "how": "HSE06's value, plus the change from HSE06 to exact exchange with random-phase correlation and a local short-range correction, evaluated once on HSE06's orbitals. That is for the whole cell of 64 sites at 500 eV, without the cores' correlation, at the one k-point (½, ½, 0).", "known_error": "It missed 18 measured barriers of vacancies in simple salts and oxides by 0.09 eV on average (at worst 0.34 too low). Other k-points moved its change by up to 0.05 eV in five hops in Si and Ge.", "barrier_eV": 1.93, "each_run_with_its_scf": ["11.5 minutes on 32 vCPUs, with 17 GiB", "13.5 minutes on 32 vCPUs, with 17 GiB"]}, {"method": "CCSD(T) embedded in RPA+", "program": "dft", "how": "The value in RPA+ on HSE06's orbitals, plus the change when coupled cluster with singles, doubles and perturbative triples replaces it for 64 electrons on and around 1 Sr and 7 O, in the same cell and at the same k-point. It keeps about 8 to 11 virtual natural orbitals for each occupied one, with an MP2 correction for more. The rest of the crystal stays in RPA+.", "known_error": "It missed 18 measured barriers of vacancies in simple salts and oxides by 0.09 eV on average (at worst 0.34 too low). A larger region or more virtual orbitals moved it by up to 0.03 eV in five simple closed-shell hops.", "barrier_eV": 1.93, "each_run_with_its_scf_and_rpa": ["40.7 minutes on 32 vCPUs, with 41 GiB", "31.4 minutes on 32 vCPUs, with 42 GiB"]}], "warnings_in_those_runs": {"correlation_precision": "With these settings, the correlated method runs partly below double precision."}, "structures": {"about": "r²SCAN's places in the smaller cell, in Å, of the atoms near the change, at the minimum and then at the saddle, where like atoms are paired by nearness. A star marks CCSD(T)'s region.", "unit_cell_ang": [[5.16, 0.0, 0.0], [0.0, 5.16, 0.0], [0.0, 0.0, 5.16]], "supercell_ang": [[10.321, 0.0, 0.0], [0.0, 10.321, 0.0], [0.0, 0.0, 10.321]], "atoms": ["Sr* 0.00 0.00 0.00 → 0.45 1.22 1.22", "O* 0.00 -0.25 2.51 → -0.12 -0.32 2.76", "O* 0.00 2.51 -0.25 → -0.12 2.76 -0.32", "O* 2.58 -0.07 -0.07 → 2.57 0.06 0.06", "O* -2.58 -0.07 -0.07 → -2.74 -0.02 -0.02", "O* 0.00 -0.10 -2.65 → 0.00 -0.08 -2.80", "O* 0.00 -2.65 -0.10 → 0.00 -2.80 -0.08", "O* 2.76 2.51 2.51 → 2.57 2.37 2.37", "Sr 2.51 0.00 2.51 → 2.73 -0.19 2.62", "Sr 2.51 2.51 0.00 → 2.73 2.62 -0.19"]}, "run_times": ["r²SCAN relaxation of the crystal, in the DFT code (8 atoms): 11 s on 16 vCPUs (AMD EPYC).", "r²SCAN relaxation, in the DFT code, 4 runs (63 to 215 atoms): 14 to 64 s each on 16 vCPUs (AMD EPYC).", "r²SCAN elastic band, in the DFT code, 2 runs (63 to 215 atoms): 41 to 156 s each on 32 vCPUs (AMD EPYC).", "r²SCAN single point, in the DFT code, 4 runs (63 to 215 atoms): 9 to 61 s each on 16 vCPUs (AMD EPYC).", "HSE06 single point, in the DFT code, 2 runs (63 atoms): 35 to 38 s each on 16 vCPUs (AMD EPYC).", "RPA+ single point on r²SCAN's orbitals, in the DFT code, 2 runs (63 atoms): 630 to 646 s each on 32 vCPUs (AMD EPYC).", "RPA+ single point on HSE06's orbitals, in the DFT code, 2 runs (63 atoms): 690 to 812 s each on 32 vCPUs (AMD EPYC).", "CCSD(T) within RPA+ single point on HSE06's orbitals, in the DFT code, 2 runs (63 atoms): 1,886 to 2,445 s each on 32 vCPUs (AMD EPYC)."]}